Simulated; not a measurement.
{"material": "P-1 HfZrO₄(001) [baddeleyite (001)] on P-3m1 La₂O₃(01-11)", "family": "junctions of semiconductors and insulators", "design": {"substrate": "La2O3", "film": "HfZrO4", "fit": 1}, "method": "One abrupt interface between two stoichiometric slabs in vacuum, at 0 K, with the film strained to the substrate. Indices are on the axes of each space group's standard setting. Each crystal was relaxed beforehand in r²SCAN+rVV10 in VASP. The learned potential PET-MAD ranked its faces and endings, and with D3 chose the arrangement, and but for magnetic metals and some other magnets set the film's thinning and inner displacements and each slab's far face, which DFT holds as they are. r²SCAN+rVV10 in our DFT code (PAW, 480 eV, dipole correction) relaxed up to 6 Å on each side of the interface, and the same atoms of each slab alone, for up to three pairs of endings. The values are those of the pair with the highest work of separation less the cost of its two cuts, which is the potential's less what the bare slabs gain in DFT. Band edges are those of the unstrained bulk crystals in HSE06, plus any spin–orbit shift from r²SCAN in VASP, lined up by the atoms' potentials in each slab's middle, and followed to the interface along any field there.", "check_against_measurements": {"summary": "The valence offsets were compared with published measurements on 103 pairs, whatever face was measured, and the conduction offsets on 40, many of them derived from measured gaps. They were 0.91 and 0.93 eV off (root mean square). Half of the valence offsets were within 0.38 eV, but 19 missed by over 1 eV, and the worst by 3.9 eV. Sorted afterwards, those with a face that is said to be made neutral by a partly filled plane, or with a warning of a field, did no better than predicting no change, and those with a gap of over 6 eV were about 1.2 eV off. The work and the dipole are unchecked. About a fifth of the library was added after this comparison: most of its magnets, ordered alloys and semimetals, every crystal of over 24 atoms, and those with Pr, Nd or a noble gas.", "properties": {"valence offset": {"bar": "missed, with a mean error in a change of 0.92 eV, against a bar of 0.35 and 1.76 for predicting no change", "least_change_taken_as_resolved": "0.95 eV"}, "conduction offset": {"bar": "missed, with a mean error in a change of 0.70 eV, against a bar of 0.35 and 1.42 for predicting no change", "least_change_taken_as_resolved": "0.95 eV"}}}, "warnings": ["HfZrO₄ is a small ordered cell, which stands for a crystal whose mixed atoms are usually disordered. Its gap and band edges may differ from a random one's by a few tenths of an eV.", "Nothing tests how far the two crystals would react in time, or whether this interface could be grown. Other faces, endings or oxygen contents can give very different values."], "caution": "Some of these results are doubtful; see the notes after them.", "substrate": {"formula": "La2O3", "space_group": "P-3m1", "lattice_lengths_A": [3.924, 3.924, 6.077], "face": "(01-11)", "cells_in_the_ending": 1, "outer_planes_before_relaxing": "O, LaO at 0.8 Å, La at 1.2 Å, O at 1.9 Å", "on_the_relaxed_bare_face": "each element's outermost atom lies at a depth of 0.0 Å for O and 0.6 Å for La", "hse06_gap_eV": 5.27, "r2scan_rvv10_gap_without_spin_orbit_coupling_eV": 4.18, "spin_orbit_coupling_included": true, "bare_ionisation_energy_eV": 5.92, "bare_electron_affinity_eV": 0.65}, "film": {"formula": "HfZrO4", "space_group": "P-1", "lattice_lengths_A": [5.118, 5.194, 5.295], "face": "(001)", "cells_in_the_ending": 1, "outer_planes_before_relaxing": "O, HfO at 0.8 Å, ZrO at 1.5 Å, O₂ at 2.5 Å (the cut goes through a plane of O₂, and leaves it partly filled, with O)", "on_the_relaxed_bare_face": "each element's outermost atom lies at a depth of 0.0 Å for O, 0.9 Å for Zr and 1.0 Å for Hf", "note": "The lattice lengths are the unstrained crystal's, and the bare levels the strained film's.", "hse06_gap_eV": 5.37, "r2scan_rvv10_gap_without_spin_orbit_coupling_eV": 4.29, "spin_orbit_coupling_included": true, "bare_ionisation_energy_eV": 8.4, "bare_electron_affinity_eV": 3.03}, "fit": "3 cells of HfZrO₄(001) on 3 of La₂O₃(01-11), with [1-10] along [1-213], in 82.0 Å² and 249 atoms; the film is strained by +3.8% and −1.0% in the plane and −1.4% along its normal", "values": {"valence_offset_eV": -0.51, "conduction_offset_eV": -0.41, "work_of_separation_J_per_m2": 2.18, "shortest_distance_across_A": 2.02, "interface_dipole_eV": 1.97, "alignment": "staggered (type II), with the lower conduction edge in HfZrO₄ and the higher valence edge in La₂O₃"}, "standard_errors": {"work_of_separation_J_per_m2": 0.28, "valence_offset_eV": 0.33, "conduction_offset_eV": 0.33, "interface_dipole_eV": 0.35, "shortest_distance_across_A": 0.04}, "definitions": {"valence_offset_eV": "The film's valence edge less the substrate's.", "conduction_offset_eV": "The film's conduction edge less the substrate's.", "work_of_separation_J_per_m2": "The energy to part the interface into two relaxed slabs, with the film still strained.", "shortest_distance_across_A": "The shortest distance between an atom of the substrate and one of the film.", "interface_dipole_eV": "How far joining raises the film's levels against the substrate's, from where a common vacuum level puts them.", "standard_errors": "Rough allowances for tied endings, a field in a slab, charge in r²SCAN's bands or a semimetal's gap on the k-mesh. They aren't statistical, and leave out the method's own error."}, "search": ["the learned potential PET-MAD, with D3's dispersion, relaxed 32 placings of 2 pairs of endings, and has a work of separation of 2.21 J/m² for this one", "La₂O₃ ends, before relaxing and in one cell of its face, in O, LaO at 0.8 Å, La at 1.2 Å, O at 1.9 Å", "HfZrO₄ ends, before relaxing and in one cell of its face, in O, HfO at 0.8 Å, ZrO at 1.5 Å, O₂ at 2.5 Å (the cut goes through a plane of O₂, and leaves it partly filled, with O)", "HfZrO₄'s indices are on its ordered cell's axes, and its (001) is the (001) face of its parent baddeleyite"], "other_endings": ["in the same DFT with HfZrO₄ ending in O, ZrO at 0.8 Å, HfO at 1.6 Å, O₂ at 2.5 Å (the cut goes through a plane of O₂, and leaves it partly filled, with O), which ranks 0.06 J/m² behind: valence offset −1.17 eV, conduction offset −1.07 eV, dipole +1.27 eV and work of separation 1.62 J/m², with a bare ionisation energy of 8.36 eV for HfZrO₄ and Zr–O nearest across (its joined cell's furthest atom, of O, moved 1.96 Å; less sure, for a rearranged joined cell and the start of a reaction or of mixing)", "another pair of endings ties with the first, in this ranking or in the potential's alone, so its values could have come first"], "bonding": "shortest distance across 2.02 Å (Zr–O, the film's atom first); contacts within 1.17 times their covalent radii and 0.7 Å of both atoms' shortest: Zr–O 1.2 per nm² at 2.02 Å, Hf–O 3.7 per nm² at 2.04–2.20 Å, O–La 8.5 per nm² at 2.31–2.74 Å", "structure": {"cell_A": [[-1.962, 6.963, 0.0], [-11.772, 0.0, 0.0], [0.0, 0.0, 56.0]], "symbols": "O La O La O O La O La O O La O La O O La O La O O La O La O O La O La O O La O La O O La O La O O La O La O O La O La O O La O La O O La O La O O La O La O O La O La O O La O La O O La O La O O La O La O O La O La O O La O La O O La O La O O La O La O O O Hf Zr O O O O Zr Hf O O O O Hf Zr O O O O Zr Hf O O O O Hf Zr O O O O Zr Hf O O O O Hf Zr O O O O Zr Hf O O O O Hf Zr O O O O Zr Hf O O O O Hf Zr O O O O Zr Hf O O O O Hf Zr O O O O Zr Hf O O O O Hf Zr O O O O Zr Hf O O O O Hf Zr O O O O Zr Hf O O O O Hf Zr O O O O Zr Hf O O O O Hf Zr O O O O Zr Hf O O O O Hf Zr O O O O Zr Hf O O", "substrate_atoms": 105, "positions_from_the_learned_potential_A": [[-5.89, 5.97, 7.59], [-3.93, 4.84, 8.17], [-5.88, 2.83, 8.6], [-3.93, 1.05, 8.73], [-7.85, 6.9, 9.38], [-3.92, 4.35, 10.44], [-5.89, 3.18, 11.07], [-3.93, 1.31, 11.28], [-3.92, 6.43, 11.66], [-5.88, 5.31, 12.3], [-5.89, 2.65, 13.39], [-3.92, 1.53, 14.06], [-3.92, 6.63, 14.32], [-5.89, 4.78, 14.58], [-3.92, 3.65, 15.25], [-3.92, 0.99, 16.36], [-3.92, 6.83, 17.03], [-5.89, 4.98, 17.29], [-3.92, 3.12, 17.55], [-5.89, 1.99, 18.22], [-3.92, 6.3, 19.33], [-5.89, 5.17, 19.99], [-3.92, 3.32, 20.25], [-5.89, 1.46, 20.52], [-3.92, 0.34, 21.18], [-5.82, 4.65, 22.3], [-3.88, 3.52, 23.02], [-5.85, 1.72, 23.33], [-5.82, 6.81, 23.46], [-3.83, 5.68, 24.2], [-3.82, 3.02, 25.3], [-5.86, 1.84, 25.93], [-7.94, 0.2, 25.89], [-3.93, 5.35, 26.5], [-5.65, 3.96, 27.14], [-1.96, 5.97, 7.59], [-11.78, 4.84, 8.17], [-1.96, 2.83, 8.6], [-11.77, 1.05, 8.73], [-3.92, 6.9, 9.38], [-11.77, 4.35, 10.44], [-1.96, 3.18, 11.07], [-11.77, 1.31, 11.28], [-11.77, 6.43, 11.66], [-1.96, 5.31, 12.3], [-1.96, 2.65, 13.39], [-11.77, 1.53, 14.06], [-11.77, 6.63, 14.32], [-1.96, 4.78, 14.58], [-11.77, 3.65, 15.25], [-11.77, 0.99, 16.36], [-11.77, 6.83, 17.03], [-1.96, 4.98, 17.29], [-11.77, 3.12, 17.55], [-1.96, 1.99, 18.22], [-11.77, 6.3, 19.33], [-1.96, 5.17, 19.99], [-11.77, 3.32, 20.25], [-1.96, 1.46, 20.52], [-11.77, 0.34, 21.18], [-1.96, 4.71, 22.29], [-11.85, 3.54, 23.09], [-1.91, 1.71, 23.04], [-1.98, 6.86, 23.42], [-11.88, 5.67, 24.22], [-11.88, 3.07, 25.55], [-2.25, 1.95, 26.49], [-5.83, 6.95, 25.88], [-11.76, 5.29, 26.53], [-2.16, 4.07, 27.61], [-9.81, 5.97, 7.59], [-7.85, 4.84, 8.17], [-9.81, 2.83, 8.6], [-7.85, 1.05, 8.73], [-11.77, 6.9, 9.38], [-7.85, 4.35, 10.44], [-9.81, 3.18, 11.07], [-7.85, 1.31, 11.28], [-7.85, 6.43, 11.66], [-9.81, 5.31, 12.3], [-9.81, 2.65, 13.39], [-7.85, 1.53, 14.06], [-7.85, 6.63, 14.32], [-9.81, 4.78, 14.58], [-7.85, 3.65, 15.25], [-7.85, 0.99, 16.36], [-7.85, 6.83, 17.03], [-9.81, 4.98, 17.29], [-7.85, 3.12, 17.55], [-9.81, 1.99, 18.22], [-7.85, 6.3, 19.33], [-9.81, 5.17, 19.99], [-7.85, 3.32, 20.25], [-9.81, 1.46, 20.52], [-7.85, 0.34, 21.18], [-9.88, 4.62, 22.31], [-7.84, 3.55, 22.93], [-9.9, 1.71, 23.34], [-9.85, 6.78, 23.52], [-7.83, 5.66, 24.0], [-7.81, 3.08, 25.27], [-9.77, 2.04, 25.97], [-2.02, 6.96, 26.84], [-7.63, 5.19, 26.31], [-9.65, 4.4, 27.35], [-4.95, 6.9, 48.41], [-10.99, 0.92, 48.06], [-1.28, 0.52, 47.54], [-2.05, 3.94, 47.34], [-2.76, 5.75, 46.81], [-1.17, 2.26, 46.41], [-2.68, 0.23, 45.87], [-2.96, 3.69, 45.32], [-3.89, 5.49, 44.95], [-2.67, 1.85, 44.58], [-2.09, 6.28, 44.28], [-0.73, 2.12, 43.66], [-4.39, 6.88, 43.33], [-3.01, 2.7, 42.63], [-0.49, 0.25, 42.41], [-1.18, 3.56, 41.99], [-2.22, 5.3, 41.74], [-12.1, 1.84, 41.0], [-4.01, 6.83, 40.81], [-2.11, 3.36, 40.06], [-3.16, 5.1, 39.81], [-1.88, 1.44, 39.39], [-3.95, 1.32, 39.17], [-11.7, 1.75, 38.43], [-3.63, 6.53, 38.22], [-2.23, 2.32, 37.47], [-13.45, 6.84, 37.26], [-12.18, 3.18, 36.84], [-4.06, 0.28, 36.59], [-11.32, 1.45, 35.84], [-3.23, 6.45, 35.65], [-1.34, 2.98, 34.9], [-4.99, 0.08, 34.66], [-1.11, 1.06, 34.24], [-3.17, 0.94, 34.02], [-10.94, 1.34, 33.28], [-2.85, 6.14, 32.98], [-1.47, 1.97, 32.33], [-3.54, 1.88, 32.09], [-11.41, 2.71, 31.7], [-3.2, 0.06, 31.24], [-10.59, 1.0, 30.72], [-2.42, 6.0, 30.29], [-12.42, 2.41, 29.65], [-4.1, 0.05, 29.27], [-11.91, 0.57, 28.92], [-2.16, 0.36, 28.4], [-4.36, 1.8, 28.01], [-7.56, 2.26, 48.41], [-3.8, 3.24, 48.06], [-5.85, 2.84, 47.54], [-6.63, 6.26, 47.34], [-5.37, 1.11, 46.81], [-5.75, 4.58, 46.41], [-7.26, 2.55, 45.87], [-7.54, 6.02, 45.32], [-6.51, 0.85, 44.95], [-7.25, 4.17, 44.58], [-4.71, 1.64, 44.28], [-5.31, 4.44, 43.66], [-7.0, 2.24, 43.33], [-7.58, 5.02, 42.63], [-5.07, 2.57, 42.41], [-5.76, 5.88, 41.99], [-4.84, 0.66, 41.74], [-4.9, 4.16, 41.0], [-6.62, 2.19, 40.81], [-6.69, 5.68, 40.06], [-5.77, 0.46, 39.81], [-6.46, 3.76, 39.39], [-8.52, 3.64, 39.17], [-4.51, 4.07, 38.43], [-6.24, 1.89, 38.22], [-6.81, 4.64, 37.47], [-4.29, 2.19, 37.26], [-4.98, 5.5, 36.84], [-8.64, 2.6, 36.59], [-4.12, 3.78, 35.84], [-5.85, 1.8, 35.65], [-5.91, 5.3, 34.9], [-9.57, 2.4, 34.66], [-5.68, 3.38, 34.24], [-7.75, 3.26, 34.02], [-3.76, 3.72, 33.24], [-5.44, 1.5, 33.05], [-6.02, 4.29, 32.27], [-8.11, 4.1, 32.13], [-4.26, 5.17, 31.56], [-7.87, 2.19, 31.51], [-3.43, 3.43, 30.58], [-5.21, 1.46, 30.46], [-5.21, 5.07, 29.63], [-8.86, 1.91, 29.62], [-5.41, 3.14, 29.08], [-7.34, 2.84, 28.73], [-7.72, 6.21, 28.36], [-12.14, 4.58, 48.41], [-8.38, 5.56, 48.06], [-10.43, 5.16, 47.54], [-9.25, 1.62, 47.34], [-9.95, 3.43, 46.81], [-10.32, 6.9, 46.41], [-11.84, 4.87, 45.87], [-10.16, 1.37, 45.32], [-11.09, 3.17, 44.95], [-11.82, 6.49, 44.58], [-9.29, 3.96, 44.28], [-9.89, 6.76, 43.66], [-11.58, 4.56, 43.33], [-10.2, 0.38, 42.63], [-9.65, 4.9, 42.41], [-8.37, 1.24, 41.99], [-9.42, 2.98, 41.74], [-9.48, 6.48, 41.0], [-11.2, 4.51, 40.81], [-9.31, 1.04, 40.06], [-10.35, 2.78, 39.81], [-11.04, 6.09, 39.39], [-13.1, 5.96, 39.17], [-9.09, 6.39, 38.43], [-10.82, 4.21, 38.22], [-11.38, 6.96, 37.47], [-8.87, 4.51, 37.26], [-7.6, 0.86, 36.84], [-1.44, 4.92, 36.59], [-8.7, 6.1, 35.84], [-10.43, 4.12, 35.65], [-8.53, 0.65, 34.9], [-2.38, 4.72, 34.66], [-10.26, 5.7, 34.24], [-12.32, 5.58, 34.02], [-8.31, 6.01, 33.32], [-10.05, 3.79, 33.05], [-10.62, 6.54, 32.34], [-12.65, 6.38, 32.09], [-6.79, 0.43, 31.71], [-12.44, 4.46, 31.47], [-8.05, 5.64, 30.79], [-9.74, 3.68, 30.43], [-7.88, 0.2, 29.84], [-1.55, 4.21, 29.54], [-9.49, 5.32, 29.19], [-11.69, 5.32, 28.93], [-10.14, 1.42, 28.17]], "relaxed_positions_A": [[-5.89, 5.97, 7.59], [-3.93, 4.84, 8.17], [-5.88, 2.83, 8.6], [-3.93, 1.05, 8.73], [-7.85, 6.9, 9.38], [-3.92, 4.35, 10.44], [-5.89, 3.18, 11.07], [-3.93, 1.31, 11.28], [-3.92, 6.43, 11.66], [-5.88, 5.31, 12.3], [-5.89, 2.65, 13.39], [-3.92, 1.53, 14.06], [-3.92, 6.63, 14.32], [-5.89, 4.78, 14.58], [-3.92, 3.65, 15.25], [-3.92, 0.99, 16.36], [-3.92, 6.83, 17.03], [-5.89, 4.98, 17.29], [-3.92, 3.12, 17.55], [-5.89, 1.99, 18.22], [-3.92, 6.3, 19.33], [-5.89, 5.17, 19.99], [-3.92, 3.32, 20.25], [-5.89, 1.46, 20.52], [-3.92, 0.34, 21.18], [-5.84, 4.6, 22.3], [-3.89, 3.49, 23.02], [-5.84, 1.66, 23.36], [-5.83, 6.78, 23.48], [-3.83, 5.64, 24.22], [-3.84, 2.98, 25.31], [-5.84, 1.76, 25.97], [-8.01, 0.15, 25.92], [-3.92, 5.31, 26.51], [-5.66, 3.91, 27.17], [-1.96, 5.97, 7.59], [-11.78, 4.84, 8.17], [-1.96, 2.83, 8.6], [-11.77, 1.05, 8.73], [-3.92, 6.9, 9.38], [-11.77, 4.35, 10.44], [-1.96, 3.18, 11.07], [-11.77, 1.31, 11.28], [-11.77, 6.43, 11.66], [-1.96, 5.31, 12.3], [-1.96, 2.65, 13.39], [-11.77, 1.53, 14.06], [-11.77, 6.63, 14.32], [-1.96, 4.78, 14.58], [-11.77, 3.65, 15.25], [-11.77, 0.99, 16.36], [-11.77, 6.83, 17.03], [-1.96, 4.98, 17.29], [-11.77, 3.12, 17.55], [-1.96, 1.99, 18.22], [-11.77, 6.3, 19.33], [-1.96, 5.17, 19.99], [-11.77, 3.32, 20.25], [-1.96, 1.46, 20.52], [-11.77, 0.34, 21.18], [-1.96, 4.66, 22.29], [-11.84, 3.51, 23.09], [-1.92, 1.64, 23.11], [-1.98, 6.82, 23.42], [-11.87, 5.64, 24.22], [-11.88, 3.0, 25.52], [-2.2, 1.91, 26.43], [-5.83, 6.89, 25.92], [-11.75, 5.23, 26.54], [-2.09, 4.05, 27.61], [-9.81, 5.97, 7.59], [-7.85, 4.84, 8.17], [-9.81, 2.83, 8.6], [-7.85, 1.05, 8.73], [-11.77, 6.9, 9.38], [-7.85, 4.35, 10.44], [-9.81, 3.18, 11.07], [-7.85, 1.31, 11.28], [-7.85, 6.43, 11.66], [-9.81, 5.31, 12.3], [-9.81, 2.65, 13.39], [-7.85, 1.53, 14.06], [-7.85, 6.63, 14.32], [-9.81, 4.78, 14.58], [-7.85, 3.65, 15.25], [-7.85, 0.99, 16.36], [-7.85, 6.83, 17.03], [-9.81, 4.98, 17.29], [-7.85, 3.12, 17.55], [-9.81, 1.99, 18.22], [-7.85, 6.3, 19.33], [-9.81, 5.17, 19.99], [-7.85, 3.32, 20.25], [-9.81, 1.46, 20.52], [-7.85, 0.34, 21.18], [-9.86, 4.59, 22.32], [-7.84, 3.51, 22.95], [-9.89, 1.67, 23.35], [-9.84, 6.74, 23.52], [-7.84, 5.62, 24.07], [-7.79, 2.98, 25.28], [-9.77, 1.93, 25.96], [-1.99, 6.95, 26.79], [-7.61, 5.08, 26.36], [-9.65, 4.38, 27.4], [-4.95, 6.9, 48.41], [-10.99, 0.92, 48.05], [-1.28, 0.52, 47.53], [-2.05, 3.94, 47.33], [-2.76, 5.75, 46.81], [-1.17, 2.25, 46.4], [-2.68, 0.22, 45.87], [-2.96, 3.69, 45.31], [-3.89, 5.49, 44.95], [-2.67, 1.84, 44.57], [-2.09, 6.28, 44.27], [-0.73, 2.12, 43.65], [-4.39, 6.88, 43.32], [-3.01, 2.7, 42.62], [-0.49, 0.25, 42.4], [-1.18, 3.56, 41.98], [-2.22, 5.3, 41.74], [-12.1, 1.83, 40.99], [-4.01, 6.82, 40.8], [-2.11, 3.35, 40.05], [-3.16, 5.1, 39.81], [-1.88, 1.44, 39.38], [-3.95, 1.32, 39.17], [-11.71, 1.75, 38.43], [-3.63, 6.53, 38.21], [-2.23, 2.31, 37.47], [-13.45, 6.83, 37.25], [-12.18, 3.17, 36.83], [-4.06, 0.28, 36.59], [-11.32, 1.45, 35.84], [-3.23, 6.44, 35.65], [-1.34, 2.97, 34.9], [-4.99, 0.08, 34.65], [-1.11, 1.06, 34.23], [-3.17, 0.94, 34.02], [-10.93, 1.34, 33.29], [-2.85, 6.15, 32.98], [-1.47, 1.96, 32.34], [-3.53, 1.88, 32.09], [-11.4, 2.7, 31.7], [-3.2, 0.06, 31.23], [-10.58, 0.99, 30.73], [-2.43, 5.99, 30.29], [-12.42, 2.38, 29.67], [-4.1, 0.06, 29.25], [-11.9, 0.55, 28.92], [-2.13, 0.34, 28.38], [-4.33, 1.8, 28.05], [-7.56, 2.26, 48.41], [-3.8, 3.24, 48.05], [-5.85, 2.84, 47.53], [-6.63, 6.26, 47.33], [-5.37, 1.1, 46.81], [-5.75, 4.57, 46.4], [-7.26, 2.54, 45.87], [-7.54, 6.01, 45.31], [-6.51, 0.84, 44.95], [-7.25, 4.17, 44.57], [-4.71, 1.64, 44.27], [-5.31, 4.44, 43.65], [-7.0, 2.24, 43.32], [-7.58, 5.02, 42.62], [-5.07, 2.57, 42.4], [-5.76, 5.88, 41.98], [-4.84, 0.66, 41.74], [-4.9, 4.15, 40.99], [-6.62, 2.18, 40.8], [-6.69, 5.68, 40.05], [-5.77, 0.46, 39.81], [-6.46, 3.76, 39.38], [-8.52, 3.64, 39.17], [-4.51, 4.07, 38.43], [-6.24, 1.89, 38.21], [-6.81, 4.64, 37.47], [-4.29, 2.19, 37.25], [-4.98, 5.5, 36.83], [-8.64, 2.6, 36.59], [-4.12, 3.77, 35.84], [-5.85, 1.8, 35.65], [-5.92, 5.29, 34.9], [-9.57, 2.4, 34.65], [-5.68, 3.38, 34.23], [-7.75, 3.26, 34.02], [-3.75, 3.72, 33.24], [-5.45, 1.51, 33.06], [-6.02, 4.27, 32.25], [-8.11, 4.09, 32.12], [-4.25, 5.19, 31.55], [-7.91, 2.16, 31.55], [-3.42, 3.42, 30.58], [-5.23, 1.45, 30.48], [-5.17, 5.08, 29.61], [-8.87, 1.91, 29.63], [-5.41, 3.15, 29.11], [-7.36, 2.94, 28.85], [-7.72, 6.25, 28.35], [-12.14, 4.58, 48.41], [-8.38, 5.56, 48.05], [-10.43, 5.16, 47.53], [-9.25, 1.62, 47.33], [-9.95, 3.42, 46.81], [-10.33, 6.89, 46.4], [-11.84, 4.87, 45.87], [-10.16, 1.37, 45.31], [-11.09, 3.17, 44.95], [-11.82, 6.49, 44.57], [-9.29, 3.96, 44.27], [-9.89, 6.76, 43.65], [-11.58, 4.56, 43.32], [-10.2, 0.38, 42.62], [-9.65, 4.89, 42.4], [-8.37, 1.23, 41.98], [-9.42, 2.98, 41.74], [-9.48, 6.48, 40.99], [-11.2, 4.5, 40.8], [-9.31, 1.03, 40.05], [-10.35, 2.78, 39.81], [-11.04, 6.08, 39.38], [-13.1, 5.96, 39.17], [-9.09, 6.39, 38.43], [-10.82, 4.21, 38.21], [-11.39, 6.96, 37.47], [-8.87, 4.51, 37.25], [-7.6, 0.85, 36.83], [-1.44, 4.92, 36.59], [-8.7, 6.09, 35.84], [-10.43, 4.12, 35.65], [-8.53, 0.65, 34.9], [-2.38, 4.72, 34.65], [-10.26, 5.7, 34.23], [-12.33, 5.58, 34.02], [-8.31, 6.01, 33.31], [-10.06, 3.79, 33.06], [-10.61, 6.52, 32.33], [-12.64, 6.37, 32.09], [-6.79, 0.43, 31.7], [-12.45, 4.44, 31.49], [-8.06, 5.63, 30.78], [-9.76, 3.67, 30.45], [-7.85, 0.23, 29.82], [-1.55, 4.19, 29.55], [-9.51, 5.32, 29.21], [-11.7, 5.34, 28.97], [-10.15, 1.43, 28.19]], "largest_force_eV_per_A": 0.016}, "notes_on_the_results": {"warnings": ["HfZrO₄'s bare levels, and so the dipole, are those of its partly filled plane, and may be far from a real surface's. So may the line-up, where the crystals hardly bond.", "The joined cell has rearranged, moving an atom of O in HfZrO₄ by 2.0 Å, and another search could end elsewhere.", "Alone, the slab of HfZrO₄ has rearranged, moving an atom of O by 2.0 Å, much as in the joined cell. Its bare levels are that slab's, and the work is measured against it."]}, "run_times": ["structure search with the learned potential PET-MAD and D3 (249 atoms): 795 s on 16 vCPUs (AMD EPYC).", "r²SCAN+rVV10 potentials and edges of a bulk crystal in our DFT code, 2 runs (5 to 12 atoms): 6 s each on 16 vCPUs (AMD EPYC).", "HSE06 band edges of a bulk crystal in our DFT code, 2 runs (5 to 12 atoms): 7 to 9 s each on 16 vCPUs (AMD EPYC).", "r²SCAN+rVV10 relaxation of a slab in our DFT code, 5 runs (105 to 249 atoms): 137 to 877 s each on 16 vCPUs (AMD EPYC, Intel Xeon).", "r²SCAN+rVV10 single point of a slab in our DFT code, 5 runs (105 to 249 atoms): 37 to 673 s each on 16 vCPUs (AMD EPYC, Intel Xeon)."]}